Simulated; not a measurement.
{"series": "Single impacts of He on bare W(100), along the normal, aimed at point 22 of an evenly scattered sequence", "what_changes": "the impact's energy", "about": "These values are gathered from the members' own records, and the series may have further members that aren't given here. A pair of members is compared in the methods that have both. The methods disagree on it if two put it in opposite orders, each by more than any stated margin, and it's otherwise too close to tell if one is within that margin. Signs are counted likewise. A percentage is null where the mean size is within the margin. Agreement between methods doesn't show that they're right.", "quantities": [{"quantity": "the share of its energy that the projectile takes away, in %", "methods_and_checks": ["Each value is from one trajectory of a neutral atom into a slab at rest, by Born–Oppenheimer dynamics in VASP in the functional that is named. In r²SCAN this method passed our check against measured scattering and trapping of noble gases on Pt and W, which doesn't test damage or sputtering. The periodic cells are small, which can change what leaves and the damage. Such cells were tested against much larger ones with Ar, on a learned potential. Where either cell lost an atom off its top, both lost as many in about 70%. The counts of broken bonds differed by 28% of their mean. Bonds are judged by distance."], "members": [{"member": "8 eV", "note": "In r²SCAN: The He is reflected, and keeps 7.52 eV (94.0% of its energy). Nothing else leaves within 95 fs. No bond is left broken or new.", "r²SCAN": 94.0}, {"member": "15 eV", "note": "In r²SCAN: The He is reflected, and keeps 14.15 eV (94.3% of its energy). Nothing else leaves within 93 fs. No bond is left broken or new.", "r²SCAN": 94.3}, {"member": "25 eV", "note": "In r²SCAN: The He is reflected, and keeps 23.66 eV (94.6% of its energy). Nothing else leaves within 90 fs. No bond is left broken or new. Its own record lists a doubt.", "r²SCAN": 94.6}]}, {"quantity": "the projectile's greatest depth beneath the host's highest atom, in Å", "methods_and_checks": ["Each value is from one trajectory of a neutral atom into a slab at rest, by Born–Oppenheimer dynamics in VASP in the functional that is named. In r²SCAN this method passed our check against measured scattering and trapping of noble gases on Pt and W, which doesn't test damage or sputtering."], "members": [{"member": "8 eV", "r²SCAN": -1.13}, {"member": "15 eV", "r²SCAN": -0.98}, {"member": "25 eV", "note": "Its own record lists a doubt.", "r²SCAN": -0.85}]}, {"quantity": "the greatest kinetic energy of any of the slab's atoms, in eV", "methods_and_checks": ["Each value is from one trajectory of a neutral atom into a slab at rest, by Born–Oppenheimer dynamics in VASP in the functional that is named. In r²SCAN this method passed our check against measured scattering and trapping of noble gases on Pt and W, which doesn't test damage or sputtering."], "members": [{"member": "8 eV", "r²SCAN": 0.46}, {"member": "15 eV", "r²SCAN": 0.87}, {"member": "25 eV", "note": "Its own record lists a doubt.", "r²SCAN": 1.39}]}, {"quantity": "the potential energy at the step with the greatest force on the projectile, in eV", "methods_and_checks": ["Single points in VASP on structures from one r²SCAN trajectory for each member, counted from the slab at rest and the projectile far away. All the methods share those structures, and what an impact leaves is partly chance, so their agreement doesn't make a jump between members a trend. No such energy has been checked against a measurement."], "members": [{"member": "8 eV", "r²SCAN": 7.15, "r²SCAN+rVV10": 7.12, "PBEsol": 6.84, "RPBE": 7.5}, {"member": "15 eV", "r²SCAN": 12.79, "r²SCAN+rVV10": 12.76, "PBEsol": 12.39, "RPBE": 13.15}, {"member": "25 eV", "note": "Its own record lists a doubt.", "r²SCAN": 20.48, "r²SCAN+rVV10": 20.45, "PBEsol": 20.02, "RPBE": 20.87}], "agreement": {"margin": 0.2, "all methods": {"on_each_member's_sign": {"agree": 3, "disagree": 0}, "on_each_pair's_order": {"agree": 3, "disagree": 0}}, "r²SCAN+rVV10 against r²SCAN": {"on_each_member's_sign": {"agree": 3, "disagree": 0}, "on_each_pair's_order": {"agree": 3, "disagree": 0}, "mean_difference": -0.03, "mean_absolute_difference_as_percent_of_the_mean_size": 0.2, "mean_absolute_difference_in_changes_between_members_as_percent_of_their_mean_size": 0.0}, "PBEsol against r²SCAN": {"on_each_member's_sign": {"agree": 3, "disagree": 0}, "on_each_pair's_order": {"agree": 3, "disagree": 0}, "mean_difference": -0.39, "mean_absolute_difference_as_percent_of_the_mean_size": 2.9, "mean_absolute_difference_in_changes_between_members_as_percent_of_their_mean_size": 1.1}, "RPBE against r²SCAN": {"on_each_member's_sign": {"agree": 3, "disagree": 0}, "on_each_pair's_order": {"agree": 3, "disagree": 0}, "mean_difference": 0.367, "mean_absolute_difference_as_percent_of_the_mean_size": 2.7, "mean_absolute_difference_in_changes_between_members_as_percent_of_their_mean_size": 0.3}}}]}